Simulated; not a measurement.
{"formula": "ZnSnTeO6", "space_group": "P321", "property": "Bader charges", "method": {"name": "r²SCAN, with Bader's analysis of the density", "program": "our DFT code", "known_error": "In our tests on over 100 crystals, our DFT code's and VASP's mean charges of an element differed by 0.01 e in the median, and by about 0.3 e at most, in perchlorates, where our DFT code's match a calculation with all the electrons."}, "notes": ["Sites are numbered by element in the order of the structure's list, and are given only where an element's atoms differ by 0.05 e or more.", "A Bader charge is not an oxidation state: in a salt it's usually smaller, and in an alloy it also counts how the atoms share the space.", "Our own script averages the atoms' charges, and gives any maximum of the density on a bond between two like atoms of a non-metal or metalloid to those atoms.", "The values leave out spin–orbit coupling.", "The remaining notes are on the crystal's structure and ground state.", "The gap of an oxide of Zn, Cd, In or tetravalent Sn in r²SCAN is often half the real one."], "values": {"mean_charges_e": {"Zn": 1.45, "Sn": 2.61, "Te": 3.45, "O": -1.25}, "charges_of_unlike_sites_e": {"Te1": 3.5, "Te2": 3.42}, "mean_basin_volumes_Å3": {"Zn": 9.2, "Sn": 9.9, "Te": 8.4, "O": 12.7}}, "structure": {"cell": {"a": 8.767, "c": 4.685}, "sites": [["Zn", "3e", 0.3701, 0, 0], ["Sn", "3f", 0.6986, 0, 0.5], ["Te", "1a", 0, 0, 0], ["Te", "2d", "1/3", "2/3", 0.4872], ["O", "6g", 0.0935, 0.2097, 0.2259], ["O", "6g", 0.1225, 0.5852, 0.2623], ["O", "6g", 0.2217, 0.4543, 0.7167]], "relaxed_in": "r²SCAN", "starting_structure": "a guess, made by putting other elements into another crystal's structure, and relaxing or resizing it with learned potentials"}, "ground_state": {"method": "r²SCAN", "program": "our DFT code", "energy_above_hull_meV_per_atom": 0, "magnetic_order": "none"}, "run_times": {"this_property": ["Our DFT code, r²SCAN single point with Bader charges (27 atoms, 180 k-points): 16 s on 16 vCPUs (AMD EPYC)."]}}